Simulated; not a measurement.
{"formula": "Ba3Lu2WO9", "space_group": "P-3m1", "property": "orbital make-up of the electronic states", "method": {"name": "r²SCAN, with Löwdin's projections of the states", "program": "our DFT code", "known_error": "In our tests on 61 crystals, our DFT code and VASP agreed within 0.05 eV on a centre and 1 point on a share nine times in ten, but another choice of orbitals often changes a share by 10 to 60% of itself, and typically moves a centre by 0.1 eV, or by 0.3 for an early metal's d and 0.7 for a metal's p."}, "notes": ["Our DFT code projects the states on free atoms' orbitals, made orthogonal by Löwdin's method, and our own script averages over energy, so counts and shares are approximate.", "A shell's centre is the mean energy of the middle 80% of its filled states, over all its element's atoms, and its marks are the means around their 10% and 90% points. Its count includes its share of the bonds, so a formally empty shell has one too.", "What a shell has below the lowest energy that is counted, as in the 2s bands of N, O and F, is left out, so its count can be short.", "Energies are from the valence-band top, and states are counted down to −12 eV, or −17 for Ba 5p. A shell may have gaps between its marks, so its centre is a mean and needn't be a level. Weight in a distant band can pull a mark far out, and the centre too.", "The shares of the highest filled and the lowest empty state are means over any states that are degenerate with them. Those within 0.3 eV can differ, since a flatter band nearby can outweigh that state.", "The rest of the states lies in shells that aren't named, such as most elements' outer s, or in no orbital, as between the atoms. Most metals' empty p shells aren't projected on, so their neighbours' counts and shares take in part of that weight.", "The empty d shell of Ba is projected on for the shares, and not for the counts.", "The d shells of Ba and Lu are wide enough to take in part of the neighbours' states, so their weight in the filled states can be too high.", "r²SCAN puts Lu's filled 4f levels too high, so their centre is too shallow, and their share of the highest filled states can be too high.", "These states are calculated without spin–orbit coupling, which would split Ba 5p, Lu 4f and W 5d.", "The remaining notes are on the crystal's structure and ground state.", "The gap in r²SCAN is typically 20 to 30% too narrow, by our tests.", "With spin–orbit coupling a gap in r²SCAN is usually too narrow, so it needn't be nearer the real one than the gap without."], "values": {"filled_shells": {"Ba 5p": {"electrons_per_atom": 5.9, "centre_eV": -11.28, "lower_mark_eV": -11.5, "upper_mark_eV": -10.6}, "Lu 5d": {"electrons_per_atom": 1.4, "centre_eV": -2.66, "lower_mark_eV": -7.0, "upper_mark_eV": -1.1}, "Lu 4f": {"electrons_per_atom": 14.0, "centre_eV": -1.47, "lower_mark_eV": -2.1, "upper_mark_eV": -0.8}, "W 5d": {"electrons_per_atom": 3.1, "centre_eV": -4.73, "lower_mark_eV": -5.3, "upper_mark_eV": -4.0}, "O 2p": {"electrons_per_atom": 5.1, "centre_eV": -2.28, "lower_mark_eV": -4.8, "upper_mark_eV": -0.6}}, "shares_within_0.3_eV_of_the_valence_band_top_percent": {"O 2p": 71, "Lu 4f": 23, "Lu 5d": 2, "Ba 5d": 2, "the rest": 2}, "shares_within_0.3_eV_of_the_conduction_band_bottom_percent": {"W 5d": 58, "O 2p": 20, "Lu 5d": 10, "Ba 5d": 8, "the rest": 4}, "shares_of_the_highest_filled_state_percent": {"O 2p": 73, "Lu 4f": 23, "Lu 5d": 1, "the rest": 2}, "shares_of_the_lowest_empty_state_percent": {"W 5d": 55, "Lu 5d": 17, "O 2p": 16, "Ba 5d": 7, "the rest": 5}}, "structure": {"cell": {"a": 5.965, "c": 7.3}, "sites": [["Ba", "1a", 0, 0, 0], ["Ba", "2d", "1/3", "2/3", 0.3176], ["Lu", "2d", "1/3", "2/3", 0.8326], ["W", "1b", 0, 0, 0.5], ["O", "3e", 0.5, 0, 0], ["O", "6i", 0.1533, 0.8467, 0.6509]], "relaxed_in": "r²SCAN", "starting_structure": "a guess, made by putting other elements into another crystal's structure, and relaxing or resizing it with learned potentials"}, "ground_state": {"method": "r²SCAN", "program": "our DFT code", "energy_above_hull_meV_per_atom": 0, "magnetic_order": "none"}, "notes_on_the_results": {"notes": ["The highest energy at which Ba 5p holds most of the states is −10.96 eV, and the next band begins 5.50 eV above that."]}, "run_times": {"this_property": ["Our DFT code, r²SCAN single point with density of states, 2 runs (15 atoms, 100 k-points, 968-point k-mesh for the density of states): 26 s each on 16 vCPUs (Intel Xeon).", "Of these, the runs added for the analysis of the shells (methods run: r²SCAN) used 6.9 vCPU-minutes.", "Of these, the runs added for the analysis of the band edges (methods run: r²SCAN) used 6.9 vCPU-minutes.", "A calculation may also rest on runs that weren't added for it."]}}